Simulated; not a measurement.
{"material": "P4₁2₁2 MgAs₄(100) on Fm-3m BaF₂(110)", "family": "junctions of semiconductors and insulators", "design": {"substrate": "BaF2", "film": "MgAs4", "fit": 1}, "method": "One abrupt interface between two stoichiometric slabs in vacuum, at 0 K, with the film strained to the substrate. Indices are on the axes of each space group's standard setting. Each crystal was relaxed beforehand in r²SCAN+rVV10 in VASP. The learned potential PET-MAD ranked its faces and endings, and with D3 chose the arrangement, and but for magnetic metals and some other magnets set the film's thinning and inner displacements and each slab's far face, which DFT holds as they are. r²SCAN+rVV10 in our DFT code (PAW, 480 eV, dipole correction) relaxed up to 6 Å on each side of the interface, and the same atoms of each slab alone, for up to three pairs of endings. The values are those of the pair with the highest work of separation less the cost of its two cuts, which is the potential's less what the bare slabs gain in DFT. Band edges are those of the unstrained bulk crystals in HSE06, plus any spin–orbit shift from r²SCAN in VASP, lined up by the atoms' potentials in each slab's middle, and followed to the interface along any field there.", "check_against_measurements": {"summary": "The valence offsets were compared with published measurements on 103 pairs, whatever face was measured, and the conduction offsets on 40, many of them derived from measured gaps. They were 0.91 and 0.93 eV off (root mean square). Half of the valence offsets were within 0.38 eV, but 19 missed by over 1 eV, and the worst by 3.9 eV. Sorted afterwards, those with a face that is said to be made neutral by a partly filled plane, or with a warning of a field, did no better than predicting no change, and those with a gap of over 6 eV were about 1.2 eV off. The work and the dipole are unchecked. About a fifth of the library was added after this comparison: most of its magnets, ordered alloys and semimetals, every crystal of over 24 atoms, and those with Pr, Nd or a noble gas.", "properties": {"valence offset": {"bar": "missed, with a mean error in a change of 0.92 eV, against a bar of 0.35 and 1.76 for predicting no change", "least_change_taken_as_resolved": "0.95 eV"}, "conduction offset": {"bar": "missed, with a mean error in a change of 0.70 eV, against a bar of 0.35 and 1.42 for predicting no change", "least_change_taken_as_resolved": "0.95 eV"}}}, "known_limit": "Our DFT code often warns that a k-mesh, which is shifted off Γ, lacks the crystal's symmetry. For 107 bulk crystals with that warning, the HSE06 gaps were within 0.1 eV of VASP's. Its effect on the slabs is untested.", "warnings": ["Nothing tests how far the two crystals would react in time, or whether this interface could be grown. Other faces, endings or oxygen contents can give very different values."], "caution": "Some of these results are doubtful; see the notes after them.", "substrate": {"formula": "BaF2", "space_group": "Fm-3m", "lattice_lengths_A": [6.155, 6.155, 6.155], "face": "(110)", "cells_in_the_ending": 1, "outer_planes_before_relaxing": "BaF₂, BaF₂ at 2.2 Å", "on_the_relaxed_bare_face": "each element's outermost atom lies at a depth of 0.0 Å for F and 0.1 Å for Ba", "hse06_gap_eV": 8.84, "r2scan_rvv10_gap_without_spin_orbit_coupling_eV": 7.31, "spin_orbit_coupling_included": true, "bare_ionisation_energy_eV": 8.22, "bare_electron_affinity_eV": -0.62}, "film": {"formula": "MgAs4", "space_group": "P4_12_12", "lattice_lengths_A": [5.401, 5.401, 15.846], "face": "(100)", "cells_in_the_ending": 1, "outer_planes_before_relaxing": "Mg, As at 1.1 Å, As at 1.5 Å, As at 2.0 Å (the cut goes through a plane of As₂, and leaves it partly filled, with As)", "on_the_relaxed_bare_face": "each element's outermost atom lies at a depth of 0.0 Å for As and 0.1 Å for Mg", "note": "The lattice lengths are the unstrained crystal's, and the bare levels the strained film's.", "hse06_gap_eV": 1.4, "r2scan_rvv10_gap_without_spin_orbit_coupling_eV": 1.08, "spin_orbit_coupling_included": true, "bare_ionisation_energy_eV": 5.03, "bare_electron_affinity_eV": 3.63}, "fit": "2 cells of MgAs₄(100) on 6 of BaF₂(110), with [010] along [1-1-1], in 160.7 Å² and 342 atoms; the film is strained by −1.3% and −4.9% in the plane and +2.3% along its normal", "values": {"valence_offset_eV": 5.12, "conduction_offset_eV": -2.32, "work_of_separation_J_per_m2": 0.53, "shortest_distance_across_A": 1.9, "interface_dipole_eV": 1.93, "alignment": "straddling (type I), with the lower conduction edge in MgAs₄ and the higher valence edge in MgAs₄"}, "standard_errors": {}, "definitions": {"valence_offset_eV": "The film's valence edge less the substrate's.", "conduction_offset_eV": "The film's conduction edge less the substrate's.", "work_of_separation_J_per_m2": "The energy to part the interface into two relaxed slabs, with the film still strained.", "shortest_distance_across_A": "The shortest distance between an atom of the substrate and one of the film.", "interface_dipole_eV": "How far joining raises the film's levels against the substrate's, from where a common vacuum level puts them."}, "search": ["the learned potential PET-MAD, with D3's dispersion, relaxed 32 placings of 2 pairs of endings, and has a work of separation of 0.56 J/m² for this one", "BaF₂ ends, before relaxing and in one cell of its face, in BaF₂, BaF₂ at 2.2 Å", "MgAs₄ ends, before relaxing and in one cell of its face, in Mg, As at 1.1 Å, As at 1.5 Å, As at 2.0 Å (the cut goes through a plane of As₂, and leaves it partly filled, with As)", "MgAs₄ is chiral, and the search may have laid it in either hand"], "other_endings": ["in the same DFT with MgAs₄ ending in Mg, As at 0.9 Å, As₂ at 1.5 Å, As at 2.0 Å (the cut goes through a plane of As₃, and leaves it partly filled, with As), which ranks 0.12 J/m² behind: valence offset +4.96 eV, conduction offset −2.47 eV, dipole +1.45 eV and work of separation 0.47 J/m², with a bare ionisation energy of 4.71 eV for MgAs₄ and Mg–F nearest across (its joined cell's furthest atom, of Mg, moved 1.39 Å; less sure, for states deep in a bare slab's gap, a rearranged joined cell and a rearranged bare slab)"], "bonding": "shortest distance across 1.90 Å (Mg–F, the film's atom first); contacts within 1.17 times their covalent radii and 0.7 Å of both atoms' shortest: Mg–F 2.5 per nm² at 1.90–1.93 Å, As–Ba 3.1 per nm² at 3.27–3.52 Å", "structure": {"cell_A": [[8.705, 6.155, 0.0], [-8.705, 12.31, 0.0], [0.0, 0.0, 60.48]], "symbols": "Ba F F Ba F F Ba F F Ba F F Ba F F Ba F F Ba F F Ba F F Ba F F Ba F F Ba F F Ba F F Ba F F Ba F F Ba F F Ba F F Ba F F Ba F F Ba F F Ba F F Ba F F Ba F F Ba F F Ba F F Ba F F Ba F F Ba F F Ba F F Ba F F Ba F F Ba F F Ba F F Ba F F Ba F F Ba F F Ba F F Ba F F Ba F F Ba F F Ba F F Ba F F Ba F F Ba F F Ba F F Ba F F Ba F F Ba F F Ba F F Ba F F Ba F F Ba F F Ba F F Ba F F Ba F F Mg As As As As Mg As As As As As As As As Mg Mg As As As As As As As As Mg Mg As As As As As As As As Mg Mg As As As As As As As As Mg Mg As As As As As As As As Mg Mg As As As As As As As As Mg Mg As As As As As As As As Mg Mg As As As As As As As As Mg As As As As Mg Mg As As As As Mg As As As As As As As As Mg Mg As As As As As As As As Mg Mg As As As As As As As As Mg Mg As As As As As As As As Mg Mg As As As As As As As As Mg Mg As As As As As As As As Mg Mg As As As As As As As As Mg Mg As As As As As As As As Mg As As As As Mg", "substrate_atoms": 162, "positions_from_the_learned_potential_A": [[4.35, 12.31, 7.33], [-2.18, 7.58, 7.25], [-2.18, 10.89, 7.24], [-2.18, 9.23, 9.3], [-4.35, 10.78, 9.38], [-4.35, 7.68, 9.38], [4.35, 12.31, 11.58], [-2.18, 7.7, 11.55], [-2.18, 10.77, 11.55], [-2.18, 9.23, 13.74], [-4.35, 10.77, 13.74], [-4.35, 7.69, 13.74], [-4.35, 6.16, 15.92], [-2.18, 7.69, 15.92], [-2.18, 10.77, 15.92], [-2.18, 9.23, 18.1], [-4.35, 10.77, 18.1], [-4.35, 7.69, 18.1], [4.35, 12.31, 20.24], [-2.16, 7.7, 20.29], [-2.15, 10.78, 20.31], [-2.14, 9.23, 22.39], [-4.31, 10.78, 22.5], [-4.26, 7.74, 22.45], [-4.29, 6.23, 24.51], [-1.82, 7.88, 24.74], [-2.46, 10.58, 24.95], [-4.35, 12.31, 7.33], [-2.18, 13.73, 7.25], [6.53, 4.73, 7.24], [-2.18, 15.39, 9.3], [4.35, 4.63, 9.38], [-4.35, 13.84, 9.38], [-4.35, 12.31, 11.58], [-2.18, 13.86, 11.55], [-2.18, 16.92, 11.55], [-2.18, 15.39, 13.74], [4.35, 4.62, 13.74], [-4.35, 13.85, 13.74], [-4.35, 12.31, 15.92], [-2.18, 13.85, 15.92], [6.53, 4.62, 15.92], [-2.18, 15.39, 18.1], [4.35, 4.62, 18.1], [-4.35, 13.85, 18.1], [-4.37, 12.32, 20.26], [-2.19, 13.85, 20.31], [-2.17, 16.91, 20.31], [-2.19, 15.38, 22.54], [4.38, 4.62, 22.48], [-4.37, 13.81, 22.49], [-4.5, 12.31, 24.57], [-2.23, 13.58, 24.58], [6.56, 4.68, 24.64], [8.7, 6.16, 7.33], [-6.53, 13.73, 7.25], [2.18, 4.73, 7.24], [2.17, 3.08, 9.3], [-0.0, 4.63, 9.38], [0.0, 1.53, 9.38], [8.7, 6.16, 11.58], [2.18, 1.55, 11.55], [2.18, 4.61, 11.55], [2.18, 3.08, 13.74], [0.0, 4.62, 13.74], [0.0, 1.54, 13.74], [0.0, 0.0, 15.92], [-6.53, 13.85, 15.92], [2.18, 4.62, 15.92], [2.18, 3.08, 18.1], [0.0, 4.62, 18.1], [-0.0, 1.54, 18.1], [8.7, 6.15, 20.27], [2.17, 1.54, 20.3], [2.19, 4.61, 20.3], [2.18, 3.07, 22.52], [0.02, 4.61, 22.47], [-0.01, 1.52, 22.49], [8.66, 6.2, 24.61], [-6.57, 13.77, 24.63], [2.26, 4.78, 24.53], [-0.0, 6.16, 7.33], [2.18, 7.58, 7.25], [2.18, 10.89, 7.24], [2.17, 9.23, 9.3], [-0.0, 10.78, 9.38], [0.0, 7.68, 9.38], [-0.0, 6.16, 11.58], [2.18, 7.7, 11.55], [2.18, 10.77, 11.55], [2.18, 9.23, 13.74], [0.0, 10.77, 13.74], [-0.0, 7.69, 13.74], [0.0, 6.16, 15.92], [2.18, 7.69, 15.92], [2.18, 10.77, 15.92], [2.18, 9.23, 18.1], [0.0, 10.77, 18.1], [0.0, 7.69, 18.1], [0.01, 6.12, 20.27], [2.18, 7.69, 20.29], [2.14, 10.78, 20.3], [2.18, 9.21, 22.41], [0.0, 10.79, 22.59], [0.03, 7.66, 22.5], [0.07, 6.02, 24.65], [2.03, 7.9, 24.85], [2.58, 10.59, 24.82], [-0.0, 12.31, 7.33], [2.18, 13.73, 7.25], [-6.53, 10.89, 7.24], [2.17, 15.39, 9.3], [-0.0, 16.94, 9.38], [0.0, 13.84, 9.38], [-0.0, 12.31, 11.58], [2.18, 13.86, 11.55], [-6.53, 10.77, 11.55], [-6.53, 9.23, 13.74], [-0.0, 16.93, 13.74], [0.0, 13.85, 13.74], [0.0, 12.31, 15.92], [2.18, 13.85, 15.92], [-6.53, 10.77, 15.92], [-6.53, 9.23, 18.1], [-0.0, 16.93, 18.1], [0.0, 13.85, 18.1], [-0.0, 12.35, 20.25], [2.18, 13.86, 20.32], [-6.52, 10.76, 20.31], [2.15, 15.4, 22.52], [-0.02, 16.95, 22.5], [-0.05, 13.83, 22.47], [-0.06, 12.34, 24.59], [2.11, 13.51, 24.33], [-6.59, 10.85, 24.61], [4.35, 6.16, 7.33], [6.53, 7.58, 7.25], [-2.18, 4.73, 7.24], [6.53, 9.23, 9.3], [4.35, 10.78, 9.38], [4.35, 7.68, 9.38], [4.35, 6.16, 11.58], [6.53, 7.7, 11.55], [-2.18, 4.61, 11.55], [-2.18, 3.08, 13.74], [4.35, 10.77, 13.74], [4.35, 7.69, 13.74], [4.35, 6.16, 15.92], [6.53, 7.69, 15.92], [-2.18, 4.62, 15.92], [-2.18, 3.08, 18.1], [4.35, 10.77, 18.1], [4.35, 7.69, 18.1], [4.36, 6.14, 20.27], [6.51, 7.69, 20.31], [-2.18, 4.62, 20.3], [6.51, 9.23, 22.51], [4.3, 10.78, 22.42], [4.28, 7.66, 22.55], [4.45, 6.1, 24.63], [6.52, 7.62, 24.58], [-2.17, 4.88, 24.39], [-0.91, 1.39, 53.18], [-0.91, 17.26, 53.24], [5.62, 8.93, 52.73], [5.7, 5.35, 52.18], [-2.36, 4.83, 51.63], [0.56, 16.81, 51.12], [5.73, 7.43, 50.83], [0.85, 0.81, 50.32], [4.44, 11.26, 50.14], [-5.96, 9.64, 49.95], [3.54, 7.4, 49.82], [-1.35, 16.2, 49.32], [0.98, 10.11, 49.22], [1.87, 13.79, 48.86], [-1.05, 1.86, 48.8], [3.42, 9.52, 48.2], [-1.72, 14.19, 48.03], [7.55, 5.55, 47.6], [-4.87, 7.44, 47.39], [5.76, 8.86, 47.16], [0.45, 14.33, 46.97], [5.32, 5.41, 46.72], [2.99, 11.53, 46.5], [-2.21, 4.72, 46.1], [0.67, 16.8, 45.99], [0.67, 12.2, 45.39], [5.72, 7.36, 45.29], [0.81, 0.76, 44.89], [4.53, 11.15, 44.67], [-6.09, 9.73, 44.41], [3.56, 7.32, 44.21], [-1.32, 16.25, 43.95], [1.02, 10.12, 43.74], [1.86, 13.86, 43.33], [-1.02, 1.78, 43.23], [3.34, 9.46, 42.62], [-1.71, 14.3, 42.52], [7.55, 5.51, 42.12], [-4.87, 7.43, 41.9], [5.74, 8.85, 41.65], [0.45, 14.33, 41.44], [5.32, 5.41, 41.19], [2.99, 11.53, 40.97], [-2.21, 4.72, 40.57], [0.67, 16.8, 40.47], [0.67, 12.2, 39.86], [5.72, 7.36, 39.76], [0.81, 0.76, 39.36], [4.53, 11.15, 39.14], [-6.09, 9.73, 38.88], [3.56, 7.32, 38.68], [-1.32, 16.25, 38.43], [1.02, 10.12, 38.21], [1.86, 13.86, 37.81], [-1.02, 1.78, 37.7], [3.34, 9.46, 37.1], [-1.71, 14.3, 36.99], [7.55, 5.51, 36.6], [-4.87, 7.43, 36.38], [5.74, 8.85, 36.12], [0.45, 14.33, 35.92], [5.32, 5.41, 35.66], [2.99, 11.53, 35.44], [-2.21, 4.72, 35.04], [0.67, 16.8, 34.94], [0.67, 12.2, 34.33], [5.72, 7.36, 34.24], [0.81, 0.76, 33.83], [4.53, 11.15, 33.61], [-6.12, 9.72, 33.33], [3.58, 7.38, 33.15], [-1.33, 16.29, 32.9], [1.06, 10.12, 32.71], [1.71, 13.87, 32.28], [-0.96, 1.86, 32.1], [3.45, 9.47, 31.46], [-1.8, 14.36, 31.46], [7.47, 5.56, 31.08], [-4.98, 7.38, 31.0], [5.9, 9.02, 30.41], [0.36, 14.45, 30.35], [5.36, 5.43, 30.11], [3.12, 11.56, 29.79], [-2.04, 4.91, 29.3], [0.6, 12.02, 29.24], [5.76, 7.37, 28.63], [4.68, 11.79, 27.93], [3.54, 7.46, 27.67], [0.14, 10.29, 27.24], [2.31, 9.28, 26.15], [3.44, 4.46, 53.18], [-5.26, 14.19, 53.24], [1.27, 5.85, 52.73], [1.35, 2.27, 52.18], [1.99, 7.91, 51.63], [-3.79, 13.73, 51.12], [1.37, 4.36, 50.83], [5.21, 3.88, 50.32], [0.09, 8.18, 50.14], [-1.61, 12.71, 49.95], [-0.81, 4.32, 49.82], [-5.7, 13.12, 49.32], [-3.37, 7.03, 49.22], [-2.48, 10.72, 48.86], [3.3, 4.93, 48.8], [-0.93, 6.44, 48.2], [-6.08, 11.12, 48.03], [3.19, 2.47, 47.6], [-0.52, 10.52, 47.39], [1.41, 5.78, 47.16], [-3.9, 11.25, 46.97], [0.97, 2.34, 46.72], [-1.36, 8.46, 46.5], [2.14, 7.79, 46.1], [-3.68, 13.73, 45.99], [-3.68, 9.12, 45.39], [1.37, 4.28, 45.29], [5.16, 3.84, 44.89], [0.18, 8.07, 44.67], [-1.73, 12.81, 44.41], [-0.8, 4.25, 44.21], [-5.67, 13.17, 43.95], [-3.33, 7.05, 43.74], [-2.49, 10.79, 43.33], [3.33, 4.86, 43.23], [-1.01, 6.38, 42.62], [-6.06, 11.23, 42.52], [3.19, 2.43, 42.12], [-0.52, 10.51, 41.9], [1.38, 5.77, 41.65], [-3.9, 11.25, 41.44], [0.97, 2.34, 41.19], [-1.36, 8.46, 40.97], [2.14, 7.79, 40.57], [-3.68, 13.73, 40.47], [-3.68, 9.12, 39.86], [1.37, 4.28, 39.76], [5.16, 3.84, 39.36], [0.18, 8.07, 39.14], [-1.73, 12.81, 38.88], [-0.8, 4.25, 38.68], [-5.67, 13.17, 38.43], [-3.33, 7.05, 38.21], [-2.49, 10.79, 37.81], [3.33, 4.86, 37.7], [-1.01, 6.38, 37.1], [-6.06, 11.23, 36.99], [3.19, 2.43, 36.6], [-0.52, 10.51, 36.38], [1.38, 5.77, 36.12], [-3.9, 11.25, 35.92], [0.97, 2.34, 35.66], [-1.36, 8.46, 35.44], [2.14, 7.79, 35.04], [-3.68, 13.73, 34.94], [-3.68, 9.12, 34.33], [1.37, 4.28, 34.24], [5.16, 3.84, 33.83], [0.18, 8.07, 33.61], [-1.73, 12.87, 33.38], [-0.78, 4.24, 33.19], [-5.67, 13.17, 32.98], [-3.33, 7.02, 32.7], [-2.59, 10.87, 32.34], [3.45, 4.95, 32.11], [-0.93, 6.26, 31.53], [-6.13, 11.29, 31.48], [3.17, 2.42, 31.16], [-0.6, 10.44, 31.02], [1.49, 5.68, 30.5], [-3.93, 11.58, 30.47], [1.08, 2.19, 30.21], [-1.41, 8.39, 30.15], [2.11, 7.81, 29.55], [-3.82, 9.2, 29.46], [1.45, 4.05, 28.68], [0.01, 8.09, 28.24], [-0.64, 4.15, 27.52], [-4.17, 8.0, 27.3], [-2.07, 9.13, 26.14]], "relaxed_positions_A": [[4.35, 12.31, 7.33], [-2.18, 7.58, 7.25], [-2.18, 10.89, 7.24], [-2.18, 9.23, 9.3], [-4.35, 10.78, 9.38], [-4.35, 7.68, 9.38], [4.35, 12.31, 11.58], [-2.18, 7.7, 11.55], [-2.18, 10.77, 11.55], [-2.18, 9.23, 13.74], [-4.35, 10.77, 13.74], [-4.35, 7.69, 13.74], [-4.35, 6.16, 15.92], [-2.18, 7.69, 15.92], [-2.18, 10.77, 15.92], [-2.18, 9.23, 18.1], [-4.35, 10.77, 18.1], [-4.35, 7.69, 18.1], [4.36, 12.31, 20.25], [-2.15, 7.71, 20.28], [-2.15, 10.78, 20.29], [-2.14, 9.24, 22.41], [-4.3, 10.8, 22.48], [-4.25, 7.75, 22.42], [-4.26, 6.21, 24.5], [-1.88, 7.87, 24.72], [-2.48, 10.54, 24.88], [-4.35, 12.31, 7.33], [-2.18, 13.73, 7.25], [6.53, 4.73, 7.24], [-2.18, 15.39, 9.3], [4.35, 4.63, 9.38], [-4.35, 13.84, 9.38], [-4.35, 12.31, 11.58], [-2.18, 13.86, 11.55], [-2.18, 16.92, 11.55], [-2.18, 15.39, 13.74], [4.35, 4.62, 13.74], [-4.35, 13.85, 13.74], [-4.35, 12.31, 15.92], [-2.18, 13.85, 15.92], [6.53, 4.62, 15.92], [-2.18, 15.39, 18.1], [4.35, 4.62, 18.1], [-4.35, 13.85, 18.1], [-4.36, 12.32, 20.27], [-2.18, 13.85, 20.28], [-2.17, 16.91, 20.29], [-2.17, 15.38, 22.52], [4.39, 4.62, 22.45], [-4.37, 13.82, 22.47], [-4.47, 12.32, 24.58], [-2.19, 13.56, 24.49], [6.56, 4.67, 24.59], [8.7, 6.16, 7.33], [-6.53, 13.73, 7.25], [2.18, 4.73, 7.24], [2.17, 3.08, 9.3], [-0.0, 4.63, 9.38], [0.0, 1.53, 9.38], [8.7, 6.16, 11.58], [2.18, 1.55, 11.55], [2.18, 4.61, 11.55], [2.18, 3.08, 13.74], [0.0, 4.62, 13.74], [0.0, 1.54, 13.74], [0.0, 0.0, 15.92], [-6.53, 13.85, 15.92], [2.18, 4.62, 15.92], [2.18, 3.08, 18.1], [0.0, 4.62, 18.1], [0.0, 1.54, 18.1], [8.7, 6.15, 20.28], [2.18, 1.54, 20.28], [2.19, 4.61, 20.27], [2.18, 3.08, 22.51], [0.03, 4.61, 22.45], [0.01, 1.52, 22.46], [8.68, 6.19, 24.6], [-6.56, 13.78, 24.57], [2.26, 4.83, 24.44], [-0.0, 6.16, 7.33], [2.18, 7.58, 7.25], [2.18, 10.89, 7.24], [2.17, 9.23, 9.3], [-0.0, 10.78, 9.38], [0.0, 7.68, 9.38], [-0.0, 6.16, 11.58], [2.18, 7.7, 11.55], [2.18, 10.77, 11.55], [2.18, 9.23, 13.74], [0.0, 10.77, 13.74], [0.0, 7.69, 13.74], [0.0, 6.16, 15.92], [2.18, 7.69, 15.92], [2.18, 10.77, 15.92], [2.18, 9.23, 18.1], [0.0, 10.77, 18.1], [0.0, 7.69, 18.1], [0.01, 6.13, 20.29], [2.18, 7.7, 20.28], [2.15, 10.77, 20.28], [2.19, 9.21, 22.42], [0.02, 10.8, 22.56], [0.03, 7.67, 22.49], [0.08, 6.06, 24.68], [2.09, 7.92, 24.82], [2.54, 10.59, 24.78], [-0.0, 12.31, 7.33], [2.18, 13.73, 7.25], [-6.53, 10.89, 7.24], [2.17, 15.39, 9.3], [-0.0, 16.94, 9.38], [0.0, 13.84, 9.38], [-0.0, 12.31, 11.58], [2.18, 13.86, 11.55], [-6.53, 10.77, 11.55], [-6.53, 9.23, 13.74], [0.0, 16.93, 13.74], [0.0, 13.85, 13.74], [0.0, 12.31, 15.92], [2.18, 13.85, 15.92], [-6.53, 10.77, 15.92], [-6.53, 9.23, 18.1], [0.0, 16.93, 18.1], [0.0, 13.85, 18.1], [0.01, 12.34, 20.27], [2.19, 13.85, 20.28], [-6.52, 10.77, 20.28], [2.18, 15.4, 22.5], [-0.01, 16.95, 22.47], [-0.03, 13.84, 22.44], [-0.01, 12.34, 24.59], [2.14, 13.5, 24.24], [-6.57, 10.86, 24.54], [4.35, 6.16, 7.33], [6.53, 7.58, 7.25], [-2.18, 4.73, 7.24], [6.53, 9.23, 9.3], [4.35, 10.78, 9.38], [4.35, 7.68, 9.38], [4.35, 6.16, 11.58], [6.53, 7.7, 11.55], [-2.18, 4.61, 11.55], [-2.18, 3.08, 13.74], [4.35, 10.77, 13.74], [4.35, 7.69, 13.74], [4.35, 6.16, 15.92], [6.53, 7.69, 15.92], [-2.18, 4.62, 15.92], [-2.18, 3.08, 18.1], [4.35, 10.77, 18.1], [4.35, 7.69, 18.1], [4.37, 6.14, 20.28], [6.52, 7.69, 20.28], [-2.17, 4.62, 20.27], [6.53, 9.23, 22.49], [4.31, 10.76, 22.38], [4.29, 7.66, 22.51], [4.45, 6.11, 24.62], [6.53, 7.6, 24.49], [-2.13, 4.89, 24.31], [-0.97, 1.37, 53.2], [-0.97, 17.25, 53.27], [5.56, 8.91, 52.75], [5.64, 5.33, 52.2], [-2.42, 4.82, 51.66], [0.5, 16.79, 51.14], [5.67, 7.42, 50.85], [0.79, 0.79, 50.35], [4.38, 11.24, 50.17], [-6.02, 9.62, 49.97], [3.48, 7.38, 49.84], [-1.41, 16.18, 49.34], [0.92, 10.09, 49.24], [1.82, 13.77, 48.88], [-1.11, 1.84, 48.82], [3.36, 9.5, 48.22], [-1.78, 14.17, 48.06], [7.49, 5.53, 47.63], [-4.93, 7.42, 47.41], [5.7, 8.84, 47.18], [0.39, 14.31, 46.99], [5.26, 5.4, 46.74], [2.93, 11.51, 46.52], [-2.27, 4.7, 46.12], [0.61, 16.79, 46.02], [0.61, 12.18, 45.41], [5.66, 7.34, 45.31], [0.75, 0.74, 44.91], [4.47, 11.13, 44.69], [-6.15, 9.71, 44.43], [3.5, 7.31, 44.23], [-1.38, 16.23, 43.98], [0.96, 10.1, 43.76], [1.8, 13.85, 43.36], [-1.08, 1.76, 43.25], [3.28, 9.44, 42.65], [-1.77, 14.28, 42.54], [7.49, 5.49, 42.15], [-4.93, 7.41, 41.93], [5.68, 8.83, 41.67], [0.39, 14.31, 41.47], [5.26, 5.4, 41.21], [2.93, 11.51, 40.99], [-2.27, 4.7, 40.59], [0.61, 16.79, 40.49], [0.61, 12.18, 39.88], [5.66, 7.34, 39.79], [0.75, 0.74, 39.38], [4.47, 11.13, 39.16], [-6.15, 9.71, 38.91], [3.5, 7.31, 38.71], [-1.38, 16.23, 38.45], [0.96, 10.1, 38.23], [1.8, 13.85, 37.83], [-1.08, 1.76, 37.73], [3.28, 9.44, 37.12], [-1.77, 14.28, 37.02], [7.49, 5.49, 36.62], [-4.93, 7.41, 36.4], [5.68, 8.83, 36.14], [0.39, 14.31, 35.94], [5.26, 5.4, 35.69], [2.93, 11.51, 35.47], [-2.27, 4.7, 35.07], [0.61, 16.79, 34.96], [0.61, 12.18, 34.36], [5.66, 7.34, 34.26], [0.75, 0.74, 33.86], [4.47, 11.13, 33.64], [-6.18, 9.69, 33.32], [3.52, 7.36, 33.16], [-1.38, 16.23, 32.93], [0.98, 10.11, 32.71], [1.65, 13.85, 32.26], [-1.07, 1.78, 32.15], [3.38, 9.48, 31.5], [-1.84, 14.33, 31.46], [7.59, 5.39, 30.98], [-5.03, 7.36, 30.98], [5.84, 9.02, 30.46], [0.32, 14.48, 30.32], [5.39, 5.78, 30.43], [3.06, 11.53, 29.78], [-2.09, 4.91, 29.27], [0.55, 12.04, 29.19], [5.79, 7.42, 28.63], [4.61, 11.78, 27.91], [3.53, 7.38, 27.67], [0.08, 10.29, 27.21], [2.32, 9.3, 26.16], [3.38, 4.44, 53.2], [-5.32, 14.17, 53.27], [1.21, 5.83, 52.75], [1.29, 2.25, 52.2], [1.93, 7.89, 51.66], [-3.85, 13.71, 51.14], [1.32, 4.34, 50.85], [5.15, 3.86, 50.35], [0.03, 8.16, 50.17], [-1.67, 12.7, 49.97], [-0.87, 4.3, 49.84], [-5.76, 13.11, 49.34], [-3.43, 7.01, 49.24], [-2.54, 10.7, 48.88], [3.24, 4.92, 48.82], [-0.99, 6.42, 48.22], [-6.13, 11.1, 48.06], [3.14, 2.46, 47.63], [-0.58, 10.5, 47.41], [1.35, 5.76, 47.18], [-3.96, 11.24, 46.99], [0.91, 2.32, 46.74], [-1.42, 8.44, 46.52], [2.09, 7.77, 46.12], [-3.74, 13.71, 46.02], [-3.74, 9.1, 45.41], [1.31, 4.26, 45.31], [5.1, 3.82, 44.91], [0.12, 8.06, 44.69], [-1.79, 12.79, 44.43], [-0.85, 4.23, 44.23], [-5.73, 13.15, 43.98], [-3.39, 7.03, 43.76], [-2.55, 10.77, 43.36], [3.27, 4.84, 43.25], [-1.07, 6.36, 42.65], [-6.12, 11.21, 42.54], [3.14, 2.41, 42.15], [-0.58, 10.49, 41.93], [1.33, 5.75, 41.67], [-3.96, 11.24, 41.47], [0.91, 2.32, 41.21], [-1.42, 8.44, 40.99], [2.09, 7.77, 40.59], [-3.74, 13.71, 40.49], [-3.74, 9.1, 39.88], [1.31, 4.26, 39.79], [5.1, 3.82, 39.38], [0.12, 8.06, 39.16], [-1.79, 12.79, 38.91], [-0.85, 4.23, 38.71], [-5.73, 13.15, 38.45], [-3.39, 7.03, 38.23], [-2.55, 10.77, 37.83], [3.27, 4.84, 37.73], [-1.07, 6.36, 37.12], [-6.12, 11.21, 37.02], [3.14, 2.41, 36.62], [-0.58, 10.49, 36.4], [1.33, 5.75, 36.14], [-3.96, 11.24, 35.94], [0.91, 2.32, 35.69], [-1.42, 8.44, 35.47], [2.09, 7.77, 35.07], [-3.74, 13.71, 34.96], [-3.74, 9.1, 34.36], [1.31, 4.26, 34.26], [5.1, 3.82, 33.86], [0.12, 8.06, 33.64], [-1.79, 12.83, 33.37], [-0.85, 4.21, 33.2], [-5.72, 13.09, 33.0], [-3.39, 7.0, 32.7], [-2.66, 10.86, 32.29], [3.31, 4.89, 32.2], [-0.98, 6.27, 31.58], [-6.2, 11.26, 31.48], [3.28, 2.27, 31.06], [-0.65, 10.44, 30.99], [1.45, 5.7, 30.53], [-4.0, 11.6, 30.4], [1.1, 2.41, 30.39], [-1.44, 8.37, 30.12], [2.08, 7.83, 29.52], [-3.86, 9.17, 29.41], [1.5, 4.1, 28.67], [-0.0, 8.09, 28.2], [-0.66, 4.14, 27.54], [-4.32, 7.99, 27.24], [-2.15, 9.12, 26.14]], "largest_force_eV_per_A": 0.132}, "notes_on_the_results": {"warnings": ["Alone, the slab of MgAs₄ has states deep in its gap, as a face that isn't fully reconstructed does. Its bare levels, the dipole and the work may therefore be far from a real surface's, and so may the line-up where the crystals hardly bond.", "The joined cell has rearranged, moving an atom of Mg in MgAs₄ by 3.0 Å, and another search could end elsewhere."]}, "run_times": ["structure search with the learned potential PET-MAD and D3 (342 atoms): 1,431 s on 16 vCPUs (AMD EPYC).", "r²SCAN+rVV10 potentials and edges of a bulk crystal in our DFT code, 2 runs (3 to 20 atoms): 9 to 10 s each on 16 vCPUs (AMD EPYC).", "HSE06 band edges of a bulk crystal in our DFT code, 2 runs (3 to 20 atoms): 6 to 27 s each on 16 vCPUs (AMD EPYC).", "r²SCAN+rVV10 relaxation of a slab in our DFT code, 2 runs (342 atoms): 2,083 to 3,292 s each on 60 vCPUs (Intel Xeon).", "r²SCAN+rVV10 single point of a slab in our DFT code, 2 runs (342 atoms): 355 to 393 s each on 60 vCPUs (AMD EPYC).", "r²SCAN+rVV10 relaxation of a slab in our DFT code, 3 runs (162 to 180 atoms): 162 to 590 s each on 16 vCPUs (AMD EPYC).", "r²SCAN+rVV10 single point of a slab in our DFT code, 3 runs (162 to 180 atoms): 102 to 235 s each on 16 vCPUs (AMD EPYC).", "r²SCAN+rVV10 relaxation of a slab in our DFT code, with no result as it stopped with an error, 4 runs: 460 to 684 s each on 16 vCPUs (AMD EPYC, Intel Xeon).", "r²SCAN+rVV10 single point of a slab in our DFT code, with no result as it stopped with an error, 4 runs: 612 to 1,219 s each on 16 vCPUs (AMD EPYC, Intel Xeon)."]}